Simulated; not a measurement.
{"formula": "Ba2LaGaS5", "space_group": "P-1", "property": "orbital make-up of the electronic states", "method": {"name": "r²SCAN+rVV10, with Löwdin's projections of the states", "program": "our DFT code", "known_error": "In our tests on 61 crystals, our DFT code and VASP agreed within 0.05 eV on a centre and 1 point on a share nine times in ten, but another choice of orbitals often changes a share by 10 to 60% of itself, and typically moves a centre by 0.1 eV, or by 0.3 for an early metal's d and 0.7 for a metal's p."}, "notes": ["Our DFT code projects the states on free atoms' orbitals, made orthogonal by Löwdin's method, and our own script averages over energy, so counts and shares are approximate.", "A shell's centre is the mean energy of the middle 80% of its filled states, over all its element's atoms, and its marks are the means around their 10% and 90% points. Its count includes its share of the bonds, so a formally empty shell has one too.", "Energies are from the valence-band top, and states are counted down to −12 eV, or −17 for Ba 5p, La 5d, Ga 4s, Ga 4p and S 3p. A shell may have gaps between its marks, so its centre is a mean and needn't be a level. Weight in a distant band can pull a mark far out, and the centre too.", "The shares of the highest filled and the lowest empty state are means over any states that are degenerate with them. Those within 0.3 eV can differ, since a flatter band nearby can outweigh that state.", "The rest of the states lies in shells that aren't named, such as most elements' outer s, or in no orbital, as between the atoms. Most metals' empty p shells aren't projected on, so their neighbours' counts and shares take in part of that weight.", "The empty d shell of Ba is projected on for the shares, and not for the counts.", "The d shells of Ba and La are wide enough to take in part of the neighbours' states, so their weight in the filled states can be too high.", "The f shell of La is empty in the free atom, so its count is mixed in from other states, and its weight in the filled states depends much on the projection.", "These states are calculated without spin–orbit coupling, which would split Ba 5p.", "The remaining notes are on the crystal's structure and ground state.", "The gap in r²SCAN+rVV10 is typically 20 to 30% too narrow, by our tests."], "structure": {"cell": {"a": 7.063, "b": 8.651, "c": 9.284, "alpha": 104.33, "beta": 102.83, "gamma": 108.19}, "sites": [["Ba", "2i", 0.1314, 0.4761, 0.2994], ["Ba", "2i", 0.1744, 0.9946, 0.3028], ["La", "2i", 0.4925, 0.2317, 0.9945], ["Ga", "2i", 0.3006, 0.3681, 0.6823], ["S", "2i", -0.0093, 0.2366, 0.4912], ["S", "2i", 0.1952, 0.9045, 0.9482], ["S", "2i", 0.2, 0.4014, 0.9094], ["S", "2i", 0.4788, 0.6383, 0.6822], ["S", "2i", 0.4893, 0.1959, 0.6761]], "relaxed_in": "r²SCAN+rVV10", "starting_structure": "a guess, made by putting other elements into another crystal's structure, and relaxing or resizing it with learned potentials"}, "values": {"filled_shells": {"Ba 5p": {"electrons_per_atom": 6.0, "centre_eV": -11.77, "lower_mark_eV": -12.4, "upper_mark_eV": -10.7}, "La 5d": {"electrons_per_atom": 1.8, "centre_eV": null, "lower_mark_eV": null, "upper_mark_eV": -0.7}, "La 4f": {"electrons_per_atom": 0.2, "centre_eV": -0.82, "lower_mark_eV": -4.1, "upper_mark_eV": -0.2}, "Ga 4s": {"electrons_per_atom": 0.9, "centre_eV": -7.32, "lower_mark_eV": -12.8, "upper_mark_eV": -5.0}, "Ga 4p": {"electrons_per_atom": 1.8, "centre_eV": null, "lower_mark_eV": null, "upper_mark_eV": -2.1}, "S 3p": {"electrons_per_atom": 5.0, "centre_eV": -1.36, "lower_mark_eV": -3.3, "upper_mark_eV": -0.4}}, "shares_within_0.3_eV_of_the_valence_band_top_percent": {"S 3p": 89, "Ba 5d": 3, "La 5d": 2, "La 4f": 2, "the rest": 3}, "shares_within_0.3_eV_of_the_conduction_band_bottom_percent": {"La 5d": 47, "Ba 5d": 36, "S 3p": 7, "La 4f": 2, "Ga 4p": 1, "the rest": 8}, "shares_of_the_highest_filled_state_percent": {"S 3p": 91, "La 4f": 3, "La 5d": 2, "Ba 5d": 1, "the rest": 2}, "shares_of_the_lowest_empty_state_percent": {"La 5d": 44, "Ba 5d": 42, "S 3p": 5, "Ga 4p": 1, "the rest": 8}}, "ground_state": {"method": "r²SCAN+rVV10", "program": "our DFT code", "energy_above_hull_meV_per_atom": 12, "magnetic_order": "none"}, "notes_on_the_results": {"notes": ["Part of La 5d lies far down, among the s bands, which pull its lower mark down to −11.2 eV, and can pull its centre too, which comes out at −2.82 eV, so neither is given as a value.", "Part of Ga 4p lies far down, among the s bands, which pull its lower mark down to −12.5 eV, and can pull its centre too, which comes out at −5.88 eV, so neither is given as a value.", "The highest energy at which Ba 5p holds most of the states is −11.22 eV, with no empty range between that and the next filled states.", "The remaining notes are on the crystal's structure and ground state.", "The crystal lies 12 meV per atom above another structure of this formula, one from our own calculations in space group Ima2."]}, "run_times": {"this_property": ["Our DFT code, r²SCAN+rVV10 single point with density of states, 2 runs (18 atoms, 48 k-points, 441-point k-mesh for the density of states): 79 to 85 s each on 16 vCPUs (AMD EPYC).", "Of these, the runs added for the analysis of the shells (methods run: r²SCAN+rVV10) used 21 vCPU-minutes.", "Of these, the runs added for the analysis of the band edges (methods run: r²SCAN+rVV10) used 23 vCPU-minutes.", "A calculation may also rest on runs that weren't added for it."]}}